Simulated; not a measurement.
{"series": "Adsorption of SiMe3Cl on H-ended Si", "what_changes": "the face", "about": "These values are gathered from the members' own records, and the series may have further members that aren't given here. A pair of members is compared in the methods that have both. The methods disagree on it if two put it in opposite orders, each by more than any stated margin, and it's otherwise too close to tell if one is within that margin. Signs are counted likewise. A percentage is null where the mean size is within the margin. Agreement between methods doesn't show that they're right.", "quantities": [{"quantity": "adsorption energy, in eV", "methods_and_checks": ["Plane-wave PAW DFT, with one adsorbate in a periodic slab's cell. A learned potential proposed the poses, r²SCAN+rVV10 relaxed the best, and the other functionals took its lowest structure, which they relaxed again on metals and left as it was elsewhere, so another form may be lower in them. Each value is for the lowest structure found in which the adsorbate stays whole, counted from the clean slab and the free adsorbate, and is negative for binding. A member that reacted in every start, or in effect in its lowest structure, is missing. Reactions weren't searched for and no barrier was calculated, so a member with no remark on a lower product may be only metastable too. Members can also differ in their cell, as each one's coverage shows, and unlike surfaces in their slab's thickness and in how fully they're ended."], "members": [{"member": "Si(100)-(2×1), with one H on each dimer atom", "note": "0.8 per nm²; no bond to the surface; its class is unchecked against measurements", "r²SCAN+rVV10": -0.3, "rev-vdW-DF2": -0.31, "RPBE-D3": -0.3, "HSE06-D3": -0.41, "ωB97M-V": -0.38}, {"member": "Si(110), with one H on each top Si atom", "note": "0.8 per nm²; no bond to the surface; its class is unchecked against measurements", "r²SCAN+rVV10": -0.3, "rev-vdW-DF2": -0.31, "RPBE-D3": -0.31, "HSE06-D3": -0.4, "ωB97M-V": -0.37}, {"member": "Si(111), with one H on each top Si atom", "note": "0.9 per nm²; no bond to the surface; its class is unchecked against measurements", "r²SCAN+rVV10": -0.27, "rev-vdW-DF2": -0.29, "RPBE-D3": -0.3, "HSE06-D3": -0.4, "ωB97M-V": -0.35}], "agreement": {"margin": 0.05, "all methods": {"on_each_member's_sign": {"agree": 3, "disagree": 0}, "on_each_pair's_order": {"agree": 0, "disagree": 0, "too_close_to_tell": 3}}, "rev-vdW-DF2 against r²SCAN+rVV10": {"on_each_member's_sign": {"agree": 3, "disagree": 0}, "on_each_pair's_order": {"agree": 0, "disagree": 0, "too_close_to_tell": 3}, "mean_difference": -0.0133, "mean_absolute_difference_as_percent_of_the_mean_size": 4.6, "mean_absolute_difference_in_changes_between_members_as_percent_of_their_mean_size": null}, "RPBE-D3 against r²SCAN+rVV10": {"on_each_member's_sign": {"agree": 3, "disagree": 0}, "on_each_pair's_order": {"agree": 0, "disagree": 0, "too_close_to_tell": 3}, "mean_difference": -0.0133, "mean_absolute_difference_as_percent_of_the_mean_size": 4.6, "mean_absolute_difference_in_changes_between_members_as_percent_of_their_mean_size": null}, "HSE06-D3 against r²SCAN+rVV10": {"on_each_member's_sign": {"agree": 3, "disagree": 0}, "on_each_pair's_order": {"agree": 0, "disagree": 0, "too_close_to_tell": 3}, "mean_difference": -0.113, "mean_absolute_difference_as_percent_of_the_mean_size": 39.1, "mean_absolute_difference_in_changes_between_members_as_percent_of_their_mean_size": null}, "ωB97M-V against r²SCAN+rVV10": {"on_each_member's_sign": {"agree": 3, "disagree": 0}, "on_each_pair's_order": {"agree": 0, "disagree": 0, "too_close_to_tell": 3}, "mean_difference": -0.0767, "mean_absolute_difference_as_percent_of_the_mean_size": 26.4, "mean_absolute_difference_in_changes_between_members_as_percent_of_their_mean_size": null}}}]}